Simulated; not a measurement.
{"material": "Cmce Bi₂TeO₆(010) on Fm-3m CdO(100)", "family": "junctions of semiconductors and insulators", "design": {"substrate": "CdO", "film": "Bi2TeO6", "fit": 1}, "method": "One abrupt interface between two stoichiometric slabs in vacuum, at 0 K, with the film strained to the substrate. Each crystal was relaxed beforehand in r²SCAN+rVV10 in VASP. The learned potential PET-MAD ranked its faces and endings, and with D3 chose the arrangement, and but for a ferromagnet set the film's thinning and inner displacements and each slab's far face, which DFT holds as they are. r²SCAN+rVV10 in our DFT code (PAW, 480 eV, dipole correction) relaxed up to 6 Å on each side of the interface, and the same atoms of each slab alone, for up to three pairs of endings. The values are those of the pair with the highest work of separation less what its two cuts cost in the potential. Band edges are those of the unstrained bulk crystals in HSE06, plus any spin–orbit shift from r²SCAN in VASP, lined up by the atoms' potentials in each slab's middle, and followed to the interface along any field there.", "check_against_measurements": {"summary": "The valence offsets were compared with published measurements on 103 pairs, whatever face was measured, and the conduction offsets on 40, many of them derived from measured gaps. They were 0.91 and 0.93 eV off (root mean square). Half of the valence offsets were within 0.38 eV, but 19 missed by over 1 eV, and the worst by 3.9 eV. Sorted afterwards, those with a face that is said to be made neutral by a partly filled plane, or with a warning of a field, did no better than predicting no change, and those with a gap of over 6 eV were about 1.2 eV off. The work and the dipole are unchecked. About a fifth of the library was added after this comparison: most of its magnets, ordered alloys and semimetals, every crystal of over 24 atoms, and those with Pr, Nd or a noble gas.", "properties": {"valence offset": {"bar": "missed, with a mean error in a change of 0.92 eV, against a bar of 0.35 and 1.76 for predicting no change", "least_change_taken_as_resolved": "0.95 eV"}, "conduction offset": {"bar": "missed, with a mean error in a change of 0.70 eV, against a bar of 0.35 and 1.42 for predicting no change", "least_change_taken_as_resolved": "0.95 eV"}}}, "known_limit": "An outer plane is only partly filled on Bi₂TeO₆(010) (which keeps O₂ of a plane of O₄). Such a face's bare levels may be far from a real surface's, and so may the line-up where the crystals hardly bond. The comparison with measurements didn't count these among its partly filled polar planes. Our DFT code often warns that a k-mesh, which is shifted off Γ, lacks the crystal's symmetry. For 107 bulk crystals with that warning, the HSE06 gaps were within 0.1 eV of VASP's. Its effect on the slabs is untested.", "warnings": ["Nothing tests whether the two crystals would react, or whether this interface could be grown. Other faces, endings or oxygen contents can give very different values."], "caution": "Some of these results are doubtful; see the notes after them.", "substrate": {"formula": "CdO", "space_group": "Fm-3m", "lattice_lengths_A": [4.706, 4.706, 4.706], "face": "(100)", "cells_in_the_ending": 1, "outer_planes_before_relaxing": "CdO, CdO at 2.4 Å", "hse06_gap_eV": 0.88, "spin_orbit_coupling_included": true, "bare_ionisation_energy_eV": 5.72, "bare_electron_affinity_eV": 4.84}, "film": {"formula": "Bi2TeO6", "space_group": "Cmce", "lattice_lengths_A": [5.362, 16.491, 5.373], "face": "(010)", "cells_in_the_ending": 1, "outer_planes_before_relaxing": "O₂, Bi₂ at 1.3 Å, O₂ at 2.3 Å", "hse06_gap_eV": 2.97, "spin_orbit_coupling_included": true, "bare_ionisation_energy_eV": 7.38, "bare_electron_affinity_eV": 4.41}, "fit": "2 cells of Bi₂TeO₆(010) on 5 of CdO(100), with [101] along [01-3], in 55.4 Å² and 208 atoms; the film is strained by −1.9% and −2.1% in the plane and +1.9% along its normal", "values": {"valence_offset_eV": -0.25, "conduction_offset_eV": 1.84, "work_of_separation_J_per_m2": 1.31, "shortest_distance_across_A": 2.21, "interface_dipole_eV": 1.41, "alignment": "straddling (type I), with the lower conduction edge in CdO and the higher valence edge in CdO"}, "standard_errors": {}, "definitions": {"valence_offset_eV": "The film's valence edge less the substrate's.", "conduction_offset_eV": "The film's conduction edge less the substrate's.", "work_of_separation_J_per_m2": "The energy to part the interface into two relaxed slabs, with the film still strained.", "shortest_distance_across_A": "The shortest distance between an atom of the substrate and one of the film.", "interface_dipole_eV": "How far joining raises the film's levels against the substrate's, from where a common vacuum level puts them."}, "search": ["the learned potential PET-MAD, with D3's dispersion, relaxed 32 placings, and has a work of separation of 1.21 J/m² for this one", "CdO ends, before relaxing and in one cell of its face, in CdO, CdO at 2.4 Å", "Bi₂TeO₆ ends, before relaxing and in one cell of its face, in O₂, Bi₂ at 1.3 Å, O₂ at 2.3 Å"], "other_endings": [], "bonding": "shortest distance across 2.21 Å (Bi–O, the film's atom first); contacts within 1.17 times their covalent radii and 0.7 Å of both atoms' shortest: Bi–O 3.6 per nm² at 2.21–2.39 Å, O–Cd 7.2 per nm² at 2.23–2.37 Å", "structure": {"cell_A": [[3.327, 6.655, 0.0], [-6.655, 3.327, 0.0], [0.0, 0.0, 61.44]], "symbols": "Cd O Cd O Cd O Cd O Cd O Cd O Cd O Cd O Cd O Cd O Cd O Cd O Cd O Cd O Cd O Cd O Cd O Cd O Cd O Cd O Cd O Cd O Cd O Cd O Cd O Cd O Cd O Cd O Cd O Cd O Cd O Cd O Cd O Cd O Cd O Cd O Cd O Cd O Cd O Cd O Cd O Cd O Cd O Cd O Cd O Cd O Cd O Cd O Cd O Cd O O O Bi Bi O O O O Te Te O O O O Bi Bi O O O O Bi Bi O O O O Te Te O O O O Bi Bi O O O O Bi Bi O O O O Te Te O O O O Bi Bi O O O O Bi Bi O O O O Te Te O O O O Bi Bi O O O O Bi Bi O O O O Te Te O O O O Bi Bi O O O O Bi Bi O O O O Te Te O O O O Bi Bi O O", "substrate_atoms": 100, "positions_from_the_learned_potential_A": [[-1.66, 4.99, 6.51], [-3.33, 3.33, 6.5], [-3.33, 3.33, 8.83], [-1.67, 4.99, 8.85], [-1.66, 4.99, 11.17], [-3.33, 3.33, 11.17], [-3.33, 3.33, 13.53], [-1.66, 4.99, 13.53], [-1.66, 4.99, 15.88], [-3.33, 3.33, 15.88], [-3.33, 3.33, 18.23], [-1.66, 4.99, 18.23], [-1.66, 4.99, 20.58], [-3.33, 3.33, 20.58], [-3.33, 3.33, 22.94], [-1.66, 4.99, 22.94], [-1.66, 5.0, 25.26], [-3.29, 3.28, 25.22], [-3.33, 3.35, 27.54], [-1.65, 4.92, 27.53], [-1.66, 8.32, 6.51], [-3.33, 6.65, 6.5], [-3.33, 6.65, 8.83], [-1.67, 8.32, 8.85], [-1.66, 8.32, 11.17], [-3.33, 6.65, 11.17], [-3.33, 6.65, 13.53], [-1.66, 8.32, 13.53], [-1.66, 8.32, 15.88], [-3.33, 6.65, 15.88], [-3.33, 6.65, 18.23], [-1.66, 8.32, 18.23], [-1.66, 8.32, 20.58], [-3.33, 6.65, 20.58], [-3.33, 6.65, 22.94], [-1.66, 8.32, 22.94], [-1.68, 8.33, 25.26], [-3.35, 6.7, 25.3], [-3.27, 6.59, 27.66], [-1.68, 8.37, 27.52], [-4.99, 4.99, 6.51], [-3.33, 9.98, 6.5], [3.32, 6.65, 8.83], [-5.0, 4.99, 8.85], [-4.99, 4.99, 11.17], [0.0, 0.0, 11.17], [0.0, 0.0, 13.53], [-4.99, 4.99, 13.53], [-4.99, 4.99, 15.88], [0.0, 0.0, 15.88], [0.0, 0.0, 18.23], [-4.99, 4.99, 18.23], [-4.99, 4.99, 20.58], [0.0, 0.0, 20.58], [0.0, 0.0, 22.94], [-4.99, 4.99, 22.94], [-4.97, 4.98, 25.24], [3.26, 6.67, 25.32], [-6.58, 3.34, 27.66], [-4.91, 4.94, 27.49], [1.66, 4.99, 6.51], [-0.0, 3.33, 6.5], [-0.0, 3.33, 8.83], [1.66, 4.99, 8.85], [1.66, 4.99, 11.17], [-0.0, 3.33, 11.17], [-0.0, 3.33, 13.53], [1.66, 4.99, 13.53], [1.66, 4.99, 15.88], [-0.0, 3.33, 15.88], [-0.0, 3.33, 18.23], [1.66, 4.99, 18.23], [1.66, 4.99, 20.58], [-0.0, 3.33, 20.58], [-0.0, 3.33, 22.94], [1.66, 4.99, 22.94], [1.66, 4.99, 25.29], [0.02, 3.32, 25.27], [0.05, 3.29, 27.57], [1.53, 5.02, 27.9], [-1.66, 1.66, 6.51], [-0.0, 6.65, 6.5], [-0.0, 6.65, 8.83], [-1.67, 1.66, 8.85], [-1.66, 1.66, 11.17], [-0.0, 6.65, 11.17], [-0.0, 6.65, 13.53], [-1.66, 1.66, 13.53], [-1.66, 1.66, 15.88], [-0.0, 6.65, 15.88], [-0.0, 6.65, 18.23], [-1.66, 1.66, 18.23], [-1.66, 1.66, 20.58], [-0.0, 6.65, 20.58], [-0.0, 6.65, 22.94], [-1.66, 1.66, 22.94], [-1.66, 1.66, 25.28], [0.05, 6.65, 25.31], [-0.14, 6.7, 27.63], [-1.68, 1.78, 27.87], [2.72, 6.22, 54.93], [-4.49, 2.89, 54.94], [-2.56, 8.44, 53.91], [-4.06, 4.61, 53.92], [-6.04, 3.61, 52.6], [1.88, 4.69, 52.61], [-1.56, 1.22, 51.32], [0.74, 2.64, 51.26], [0.29, 0.76, 50.79], [1.96, 4.12, 50.81], [-4.51, 3.66, 50.32], [-3.46, 8.89, 50.38], [0.05, 1.06, 48.94], [-2.92, 2.1, 48.96], [-0.55, 3.22, 47.9], [1.1, 6.64, 47.92], [1.1, 2.42, 46.63], [-1.4, 1.6, 46.62], [-4.75, 3.28, 46.55], [2.76, 5.77, 46.56], [-3.09, 2.48, 45.28], [0.26, 0.73, 45.26], [1.31, 6.31, 44.22], [-2.37, 8.57, 44.23], [0.92, 2.06, 42.8], [-1.77, 1.81, 42.7], [1.11, 6.6, 42.38], [-2.22, 8.27, 42.39], [2.95, 6.13, 41.99], [-4.34, 3.09, 42.08], [0.89, 6.88, 40.54], [-0.42, 2.94, 40.56], [-3.04, 2.39, 39.5], [0.27, 0.81, 39.52], [-1.39, 1.59, 38.23], [1.09, 2.43, 38.22], [2.74, 5.78, 38.15], [-4.72, 3.28, 38.16], [-2.26, 8.3, 36.88], [-3.9, 4.89, 36.86], [-6.18, 3.82, 35.82], [1.79, 4.42, 35.83], [-1.62, 1.19, 34.39], [0.7, 2.64, 34.42], [0.24, 0.79, 33.96], [-3.1, 2.42, 33.96], [-4.55, 3.7, 33.5], [-3.53, 8.89, 33.53], [0.09, 1.33, 32.15], [-4.62, 6.95, 32.17], [-1.46, 1.82, 30.2], [1.41, 5.06, 30.09], [0.52, 2.81, 29.86], [2.91, 6.65, 29.85], [-2.27, 4.56, 54.93], [0.5, 4.55, 54.94], [-0.89, 3.45, 53.91], [0.93, 6.27, 53.92], [-1.05, 5.28, 52.6], [-3.11, 3.02, 52.61], [-3.22, 6.21, 51.32], [-0.92, 7.63, 51.26], [-1.37, 5.75, 50.79], [-3.03, 2.46, 50.81], [0.48, 5.33, 50.32], [-1.8, 3.9, 50.38], [-1.61, 6.05, 48.94], [-4.58, 7.1, 48.96], [-2.21, 8.21, 47.9], [-3.89, 4.97, 47.92], [-0.56, 7.41, 46.63], [-3.07, 6.59, 46.62], [0.24, 4.94, 46.55], [-2.23, 4.11, 46.56], [1.9, 4.15, 45.28], [-1.41, 5.72, 45.26], [-3.69, 4.65, 44.22], [-0.71, 3.58, 44.23], [-0.74, 7.05, 42.8], [-3.44, 6.8, 42.7], [-3.88, 4.94, 42.38], [-0.56, 3.28, 42.39], [-2.05, 4.47, 41.99], [0.65, 4.75, 42.08], [-4.11, 5.22, 40.54], [-2.09, 7.93, 40.56], [1.95, 4.05, 39.5], [-1.4, 5.8, 39.52], [-3.05, 6.58, 38.23], [-0.57, 7.42, 38.22], [-2.26, 4.11, 38.15], [0.27, 4.94, 38.16], [-0.6, 3.31, 36.88], [1.09, 6.55, 36.86], [-1.19, 5.48, 35.82], [-3.2, 2.75, 35.83], [-3.27, 6.2, 34.4], [-1.04, 7.62, 34.28], [-1.42, 5.73, 33.96], [1.89, 4.1, 33.99], [0.44, 5.33, 33.5], [-1.82, 3.85, 33.63], [-1.76, 5.97, 32.09], [-3.06, 1.94, 32.15], [-1.7, 7.79, 31.0], [-4.61, 5.18, 30.97], [-0.09, 7.03, 29.87], [-3.46, 6.86, 29.88]], "relaxed_positions_A": [[-1.66, 4.99, 6.51], [-3.33, 3.33, 6.5], [-3.33, 3.33, 8.83], [-1.67, 4.99, 8.85], [-1.66, 4.99, 11.17], [-3.33, 3.33, 11.17], [-3.33, 3.33, 13.53], [-1.66, 4.99, 13.53], [-1.66, 4.99, 15.88], [-3.33, 3.33, 15.88], [-3.33, 3.33, 18.23], [-1.66, 4.99, 18.23], [-1.66, 4.99, 20.58], [-3.33, 3.33, 20.58], [-3.33, 3.33, 22.94], [-1.66, 4.99, 22.94], [-1.66, 5.0, 25.27], [-3.29, 3.28, 25.22], [-3.32, 3.34, 27.54], [-1.65, 4.92, 27.53], [-1.66, 8.32, 6.51], [-3.33, 6.65, 6.5], [-3.33, 6.65, 8.83], [-1.67, 8.32, 8.85], [-1.66, 8.32, 11.17], [-3.33, 6.65, 11.17], [-3.33, 6.65, 13.53], [-1.66, 8.32, 13.53], [-1.66, 8.32, 15.88], [-3.33, 6.65, 15.88], [-3.33, 6.65, 18.23], [-1.66, 8.32, 18.23], [-1.66, 8.32, 20.58], [-3.33, 6.65, 20.58], [-3.33, 6.65, 22.94], [-1.66, 8.32, 22.94], [-1.68, 8.32, 25.26], [-3.35, 6.7, 25.29], [-3.27, 6.59, 27.66], [-1.68, 8.37, 27.52], [-4.99, 4.99, 6.51], [-3.33, 9.98, 6.5], [3.32, 6.65, 8.83], [-5.0, 4.99, 8.85], [-4.99, 4.99, 11.17], [0.0, 0.0, 11.17], [0.0, 0.0, 13.53], [-4.99, 4.99, 13.53], [-4.99, 4.99, 15.88], [0.0, 0.0, 15.88], [0.0, 0.0, 18.23], [-4.99, 4.99, 18.23], [-4.99, 4.99, 20.58], [0.0, 0.0, 20.58], [0.0, 0.0, 22.94], [-4.99, 4.99, 22.94], [-4.97, 4.98, 25.24], [3.26, 6.67, 25.32], [-6.58, 3.34, 27.65], [-4.9, 4.93, 27.48], [1.66, 4.99, 6.51], [-0.0, 3.33, 6.5], [-0.0, 3.33, 8.83], [1.66, 4.99, 8.85], [1.66, 4.99, 11.17], [0.0, 3.33, 11.17], [0.0, 3.33, 13.53], [1.66, 4.99, 13.53], [1.66, 4.99, 15.88], [0.0, 3.33, 15.88], [0.0, 3.33, 18.23], [1.66, 4.99, 18.23], [1.66, 4.99, 20.58], [0.0, 3.33, 20.58], [0.0, 3.33, 22.94], [1.66, 4.99, 22.94], [1.66, 4.99, 25.3], [0.02, 3.32, 25.26], [0.05, 3.28, 27.57], [1.53, 5.02, 27.87], [-1.66, 1.66, 6.51], [-0.0, 6.65, 6.5], [-0.0, 6.65, 8.83], [-1.67, 1.66, 8.85], [-1.66, 1.66, 11.17], [0.0, 6.65, 11.17], [0.0, 6.65, 13.53], [-1.66, 1.66, 13.53], [-1.66, 1.66, 15.88], [0.0, 6.65, 15.88], [0.0, 6.65, 18.23], [-1.66, 1.66, 18.23], [-1.66, 1.66, 20.58], [0.0, 6.65, 20.58], [0.0, 6.65, 22.94], [-1.66, 1.66, 22.94], [-1.66, 1.66, 25.29], [0.04, 6.65, 25.3], [-0.13, 6.7, 27.63], [-1.67, 1.77, 27.84], [2.7, 6.22, 54.88], [-4.51, 2.89, 54.9], [-2.58, 8.44, 53.86], [-4.08, 4.61, 53.87], [-6.06, 3.62, 52.56], [1.86, 4.69, 52.57], [-1.58, 1.22, 51.27], [0.72, 2.64, 51.21], [0.27, 0.76, 50.75], [1.94, 4.12, 50.76], [-4.53, 3.66, 50.28], [-3.48, 8.89, 50.34], [0.03, 1.06, 48.9], [-2.94, 2.11, 48.91], [-0.57, 3.22, 47.86], [1.08, 6.64, 47.87], [1.08, 2.42, 46.59], [-1.42, 1.6, 46.58], [-4.77, 3.28, 46.5], [2.74, 5.77, 46.51], [-3.12, 2.48, 45.24], [0.24, 0.73, 45.22], [1.28, 6.32, 44.18], [-2.39, 8.58, 44.19], [0.9, 2.06, 42.75], [-1.79, 1.82, 42.65], [1.09, 6.61, 42.34], [-2.24, 8.27, 42.35], [2.92, 6.13, 41.94], [-4.37, 3.09, 42.03], [0.86, 6.88, 40.5], [-0.44, 2.94, 40.51], [-3.06, 2.39, 39.46], [0.25, 0.81, 39.47], [-1.41, 1.59, 38.19], [1.07, 2.43, 38.18], [2.71, 5.78, 38.1], [-4.75, 3.28, 38.11], [-2.28, 8.31, 36.84], [-3.92, 4.89, 36.82], [-6.2, 3.82, 35.78], [1.77, 4.42, 35.79], [-1.63, 1.22, 34.34], [0.69, 2.63, 34.37], [0.22, 0.79, 33.93], [-3.11, 2.43, 33.93], [-4.58, 3.68, 33.48], [-3.56, 8.9, 33.51], [0.09, 1.31, 32.12], [-4.65, 6.95, 32.14], [-1.45, 1.82, 30.21], [1.42, 5.05, 30.08], [0.53, 2.79, 29.83], [2.9, 6.65, 29.83], [-2.29, 4.56, 54.88], [0.48, 4.55, 54.9], [-0.91, 3.45, 53.86], [0.91, 6.27, 53.87], [-1.07, 5.28, 52.56], [-3.13, 3.03, 52.57], [-3.24, 6.21, 51.27], [-0.94, 7.63, 51.21], [-1.4, 5.75, 50.75], [-3.06, 2.46, 50.76], [0.46, 5.33, 50.28], [-1.82, 3.9, 50.34], [-1.63, 6.05, 48.9], [-4.6, 7.1, 48.91], [-2.23, 8.21, 47.86], [-3.91, 4.97, 47.87], [-0.58, 7.41, 46.59], [-3.09, 6.59, 46.58], [0.22, 4.94, 46.5], [-2.25, 4.11, 46.51], [1.88, 4.15, 45.24], [-1.43, 5.72, 45.22], [-3.71, 4.65, 44.18], [-0.73, 3.58, 44.19], [-0.76, 7.05, 42.75], [-3.46, 6.81, 42.65], [-3.91, 4.94, 42.34], [-0.58, 3.28, 42.35], [-2.07, 4.47, 41.94], [0.62, 4.75, 42.03], [-4.13, 5.22, 40.5], [-2.11, 7.93, 40.51], [1.93, 4.05, 39.46], [-1.42, 5.8, 39.47], [-3.08, 6.58, 38.19], [-0.59, 7.42, 38.18], [-2.28, 4.11, 38.1], [0.25, 4.94, 38.11], [-0.62, 3.32, 36.84], [1.07, 6.55, 36.82], [-1.21, 5.48, 35.78], [-3.23, 2.75, 35.79], [-3.28, 6.23, 34.36], [-1.04, 7.62, 34.22], [-1.43, 5.73, 33.92], [1.87, 4.1, 33.96], [0.42, 5.32, 33.48], [-1.86, 3.87, 33.61], [-1.77, 5.98, 32.07], [-3.06, 1.97, 32.12], [-1.7, 7.8, 30.98], [-4.6, 5.18, 30.96], [-0.09, 7.04, 29.85], [-3.47, 6.87, 29.86]], "largest_force_eV_per_A": 0.021}, "notes_on_the_results": {"warnings": ["r²SCAN all but closes CdO's gap, so its edges are less sure.", "The interface has rearranged, moving an atom of Bi in Bi₂TeO₆ by 1.9 Å. The work includes that, and another search could end elsewhere."]}, "run_times": ["structure search with the learned potential PET-MAD and D3 (208 atoms): 722 s on 16 vCPUs (AMD EPYC).", "r²SCAN+rVV10 potentials and edges of a bulk crystal in our DFT code, 2 runs (2 to 18 atoms): 6 to 8 s each on 16 vCPUs (AMD EPYC).", "HSE06 band edges of a bulk crystal in our DFT code, 2 runs (2 to 18 atoms): 5 to 26 s each on 16 vCPUs (AMD EPYC, Intel Xeon).", "r²SCAN+rVV10 relaxation of a slab in our DFT code, 3 runs (100 to 208 atoms): 96 to 594 s each on 16 vCPUs (AMD EPYC).", "r²SCAN+rVV10 single point of a slab in our DFT code (208 atoms): 430 s on 60 vCPUs (AMD EPYC).", "r²SCAN+rVV10 single point of a slab in our DFT code, 2 runs (100 to 108 atoms): 91 to 130 s each on 16 vCPUs (AMD EPYC, Intel Xeon)."]}